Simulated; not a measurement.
{"formula": "CaNiAsN", "space_group": "P4/nmm", "property": "Bader charges", "method": {"name": "r²SCAN, with Bader's analysis of the density", "program": "our DFT code", "known_error": "In our tests on over 100 crystals, our DFT code's and VASP's mean charges of an element differed by 0.01 e in the median, and by about 0.3 e at most, in perchlorates, where our DFT code's match a calculation with all the electrons."}, "notes": ["A Bader charge is not an oxidation state: in a salt it's usually smaller, and in an alloy it also counts how the atoms share the space.", "Our own script averages the atoms' charges, and gives any maximum of the density on a bond between two like atoms of a non-metal or metalloid to those atoms.", "Electrons between the atoms, as in an electride, count as an atom's unless the density has a maximum there."], "caution": "The crystal's structure or ground state is in some doubt; see the notes after the results.", "structure": {"origin_choice": 2, "cell": {"a": 3.684, "c": 8.697}, "sites": [["Ca", "2c", 0.25, 0.25, 0.363], ["Ni", "2a", 0.75, 0.25, 0], ["As", "2c", 0.25, 0.25, 0.8392], ["N", "2c", 0.25, 0.25, 0.6317]], "relaxed_in": "r²SCAN", "starting_structure": "a guess, made by putting other elements into another crystal's structure, and relaxing or resizing it with learned potentials"}, "values": {"mean_charges_e": {"Ca": 1.5, "Ni": 0.03, "As": 0.15, "N": -1.68}, "mean_basin_volumes_Å3": {"Ca": 12.5, "Ni": 12.5, "As": 17.2, "N": 16.9}}, "ground_state": {"method": "r²SCAN", "program": "our DFT code", "energy_above_hull_meV_per_atom": 0, "magnetic_order": "antiferromagnetic", "kind_of_order_is_decided_in_this_method": false}, "notes_on_the_results": {"notes": ["The remaining notes are on the crystal's structure and ground state.", "The magnetic order is undecided, since the lowest states are too close to rank with confidence. DFT often gives a metal weak moments that the real one lacks, so this one's may not be real.", "Without a U, r²SCAN may turn an insulating nitride with moments into a metal: in our tests HSE06 opened a gap of over 0.3 eV in 12 of 40 such metals."]}, "run_times": {"this_property": ["Our DFT code, r²SCAN single point with Bader charges (16 atoms, 392 k-points, spin-polarised): 31 s on 16 vCPUs (AMD EPYC)."]}}